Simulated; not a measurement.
{"reaction": "Ir(EtCp)(CO)2 + O → Ir(cyclo[C(CHCH3)CHCHCHCH])(CO)2 + OH", "what": "Abstraction in the gas: O takes H from C.", "abbreviations": {"EtCp": "ethylcyclopentadienyl, C7H9"}, "about": "One reaction of two uncharged molecules in the gas. The first is a precursor for atomic layer or chemical vapour deposition, a fragment of one or the product of its earlier exchanges, and the other a co-reactant, etchant, by-product or radical that it may meet. Such reactions run where doses overlap, and are only analogues of those on a surface. The reaction was listed by rule, so the same pair may react faster in another way, and its molecules may never have been made. Each is taken as a monomer, though some, such as BH3 and many of Al's, dimerise. Formulas show which atoms are joined, and no multiple bonds.", "method": {"program": "PySCF 2.15.1, in Gaussian basis sets with density fitting. Elements beyond Kr have scalar-relativistic core potentials, and lighter ones no relativity.", "search": "The learned potential OrbMol-v2 searched each molecule's shapes, conformers and spins. It sought the path from random guesses with the bonds half made, and by drawing the free molecules together, and followed each saddle down on both sides. Isomers of one complex are taken to interconvert freely.", "structures": "The lowest few forms of each molecule and the lowest path's saddles were relaxed in ωB97X-D3(BJ), in def2-TZVP with def2-SVP on C and H. So were that path's intermediates, and the reactants' complex and the deepest one where the potential binds them by over 34 kJ/mol, in one whole spin. That functional also gave the harmonic vibrations (by finite differences), the dipoles, the Mayer bond orders and the Hirshfeld charges, whose free atoms are spherical, spin-restricted Hartree–Fock ones.", "energies": "Single points on those structures in def2-TZVPD, with no counterpoise correction. ωB97M-V is the main method, and each molecule has the spin that is lowest in it. Open shells are unrestricted, and so is a singlet saddle, pair's complex or molecule with a partly filled d shell, where ωB97X-D3(BJ) finds that lower. Those states were tested for stability only in that functional, from which the others start. The d⁰ molecules of Cr, Ru and Os were tested too, unless a doubt says otherwise, but are taken as open shells only where all four functionals prefer that by 8 kJ/mol or more, since exact exchange favours it. Other singlet molecules are restricted and untested. r²SCAN has no exact exchange, and usually puts barriers too low. Spin–orbit coupling is left out, but for the levels of free O, OH and halogen atoms, which are from separate first-order PBE0 runs in our DFT code.", "thermal_terms": "Ideal gases at 1 bar, of rigid rotors with unscaled harmonic vibrations, each in one conformer. The entropy of modes under about 100 cm⁻¹ is damped by Grimme's formula. All the methods share these terms.", "rates": "Transition-state theory from the free reactants over each saddle, with Eckart's tunnelling. That is in series with their meeting, as hard spheres 5 Å across, and with the products' parting, by detailed balance with such a meeting (or for a single product, with its falling apart at kT/h). They're forward rates, in the limit of high pressure, with any complex in a steady state. An error of 10 kJ/mol changes one eightfold at 300 °C. The shared entropies' error can be tenfold too, and isn't in the spread."}, "known_errors": ["Against measurements on small molecules, ωB97M-V missed three of our five marks. Its reaction enthalpies are off by 7 kJ/mol on average (8%) in 27 cases with no transition metal, which passed, and by 20 (24%) in 14 with one, which missed. Its 16 rates of abstraction are off threefold on average, which passed. Its 12 other rates are off twentyfold, and their changes between like cases by 106%, which missed. The worst are its only two of transition metals: Ti(NMe2)4 with NH3 is ten million times too slow, for no known reason, and Fe(CO)4 with H2, which changes spin, 20,000 times too fast. Its 20 activation energies are off by 7 kJ/mol (42%), which missed. In that order CCSD(T), which lacks that Ti case, is off by 6%, 16%, elevenfold, eightfold and 21%. Four more cases have no calculated rate. Nearly all the rates are of silanes and germanes, and none is of Mo, W, Ru, Rh or Ir, nor of an exchange between centres, a silylation, an addition to an oxo or a transfer of O.", "In 47 random cases with a rate, most of them small, a separate search from other random starts gave one over ten times higher in 1 (2%), by 300,000 times, and over ten times lower in 2.", "DFT refines only the potential's lowest saddle for a stage, unless that fails. "], "molecules": {"Ir(EtCp)(CO)2": {"spin": "singlet", "reacting_bonds": ["C–H 1.10 Å, order 0.94"], "charges_e": ["Ir +0.04", "C -0.07"], "dipole_D": 3.84, "symmetry_number": 1}, "O": {"spin": "triplet", "dipole_D": 0.0, "symmetry_number": 1}, "Ir(cyclo[C(CHCH3)CHCHCHCH])(CO)2": {"spin": "doublet", "charges_e": ["Ir +0.05"], "dipole_D": 3.31, "symmetry_number": 1}, "OH": {"spin": "doublet", "reacting_bonds": ["O–H 0.98 Å, order 0.99"], "charges_e": ["O -0.17"], "dipole_D": 1.75, "symmetry_number": 1}}, "reaction_enthalpy_at_298_K_kJ_mol": {"ωB97M-V": -57.1, "PW6B95-D3(BJ)": -66.1, "PBE0-D3(BJ)": -69.4, "r²SCAN-D4": -90.0, "range": "32.9 kJ/mol, 47% of their mean size", "signs": "agree"}, "of_which_zero_point_kJ_mol": -15.6, "reaction_entropy_at_298_K_J_mol_K": 38.4, "ωB97M-V_reaction_free_energy_at_1_bar_kJ_mol": {"100 °C": -71.4, "200 °C": -75.3, "300 °C": -79.4, "400 °C": -83.4}, "paths": [{"whole_spin": "triplet", "tries": 176, "path": "The lowest found. A lower one may exist.", "stages": [{"saddle_between": "the reactants' complex and the products' complex, by descents on the potential, whose saddle is like this one", "imaginary_mode_cm-1": "1652i", "enthalpy_over_the_free_reactants_at_298_K_kJ_mol": {"ωB97M-V": -29.0, "PW6B95-D3(BJ)": -42.1, "PBE0-D3(BJ)": -46.0, "r²SCAN-D4": -81.6, "range": "52.6 kJ/mol, 106% of their mean size", "signs": "agree"}, "of_which_zero_point_kJ_mol": -14.0, "entropy_at_298_K_J_mol_K": -129.9, "parting": ["C–H 1.29 Å, order 0.54"], "forming": ["O–H 1.22 Å, order 0.46"], "other_bonds_between_the_two": ["Ir–O 2.49 Å, order 0.39"], "charge_on_the_first_reactants_atoms_e": 0.3, "spin_on_them": 0.9, "structure_Å": "Ir 0.00 0.00 0.00; C 1.19 3.17 2.60; H 0.78 4.17 2.82; H 1.77 3.25 1.67; H 1.89 2.91 3.41; C 0.08 2.15 2.47; H -0.59 2.47 1.41; H -0.67 2.19 3.27; C 0.47 0.77 2.14; C 1.66 0.35 1.46; H 2.52 0.98 1.24; C 1.61 -1.08 1.23; H 2.39 -1.69 0.79; C 0.35 -1.53 1.67; H -0.03 -2.55 1.63; C -0.38 -0.38 2.18; H -1.38 -0.40 2.61; C 0.71 0.62 -1.62; O 1.16 1.01 -2.59; C -1.64 -0.37 -0.83; O -2.65 -0.61 -1.32; O -0.94 2.29 0.25"}], "lowest_complexes_found": [{"what": "the products' complex", "enthalpy_over_the_free_reactants_at_298_K_kJ_mol": {"ωB97M-V": -117.4, "PW6B95-D3(BJ)": -122.8, "PBE0-D3(BJ)": -124.3, "r²SCAN-D4": -164.3, "range": "46.9 kJ/mol, 35% of their mean size", "signs": "agree"}, "entropy_at_298_K_J_mol_K": -103.5, "parting": ["C–H 4.32 Å, order 0.00"], "forming": ["O–H 0.97 Å, order 0.97"], "other_bonds_between_the_two": ["Ir–O 2.26 Å, order 0.56"], "charge_on_the_first_reactants_atoms_e": 0.43, "spin_on_them": 1.68}, {"what": "the reactants' complex", "enthalpy_over_the_free_reactants_at_298_K_kJ_mol": {"ωB97M-V": -54.5, "PW6B95-D3(BJ)": -58.2, "PBE0-D3(BJ)": -54.3, "r²SCAN-D4": -78.2, "range": "23.9 kJ/mol, 39% of their mean size", "signs": "agree"}, "entropy_at_298_K_J_mol_K": -117.4, "parting": ["C–H 1.10 Å, order 0.93"], "forming": ["O–H 2.58 Å, order 0.00"], "other_bonds_between_the_two": ["Ir–O 2.37 Å, order 0.47"], "charge_on_the_first_reactants_atoms_e": 0.29, "spin_on_them": 0.58}]}], "rates": {"°C": [100, 200, 300, 400], "log10_rate_constant_cm3_per_molecule_and_s": {"ωB97M-V": [-9.5, -9.9, -10.2, -10.5], "PW6B95-D3(BJ)": [-9.3, -9.3, -9.4, -9.6], "PBE0-D3(BJ)": [-9.2, -9.2, -9.3, -9.4], "r²SCAN-D4": [-9.2, -9.2, -9.2, -9.1], "range": [0.3, 0.7, 1.0, 1.4]}, "ωB97M-V_log10_chance_per_collision": [-0.2, -0.7, -1.1, -1.4], "ωB97M-V_limited_at_300_°C_by": "a saddle", "ωB97M-V_tunnelling_factor_at_the_highest_saddle": [1.0, 1.0, 1.0, 1.0]}, "doubts": ["Some of these results are doubtful; see the notes after them."], "notes_on_the_results": {"doubts": ["Its highest saddle lies below the free reactants in electronic energy, where transition-state theory overstates the rate. No barrier was sought on the way into the complex before it."]}, "run_times": ["search over shapes, conformers and spins, with the learned potential OrbMol-v2, 3 runs (2 to 21 atoms): 9 to 194 s each on 4 vCPUs (AMD EPYC, Intel Xeon).", "ωB97X-D3(BJ) relaxations and vibrations, and single points in four functionals, in PySCF, 2 runs (20 to 21 atoms): 3,504 to 4,526 s each on 8 vCPUs (AMD EPYC).", "ωB97X-D3(BJ) relaxations and vibrations, and single points in four functionals, in PySCF, 2 runs (1 to 2 atoms): 5 to 7 s each on 4 vCPUs (AMD EPYC).", "search for a reaction's path, with the learned potential OrbMol-v2, 2 runs (22 atoms): 681 to 945 s each on 16 vCPUs (AMD EPYC).", "ωB97X-D3(BJ) saddle search and vibrations, and single points in four functionals, in PySCF (22 atoms): 3,277 s on 16 vCPUs (Intel Xeon).", "ωB97X-D3(BJ) relaxation of a complex, its vibrations, and single points in four functionals, in PySCF, 2 runs (22 atoms): 3,339 to 4,318 s each on 16 vCPUs (AMD EPYC)."]}